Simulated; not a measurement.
{"formula": "RaNiH4", "space_group": "Cmcm", "property": "Bader charges", "method": {"name": "r²SCAN, with Bader's analysis of the density", "program": "our DFT code", "known_error": "In our tests on over 100 crystals, our DFT code's and VASP's mean charges of an element differed by 0.01 e in the median, and by about 0.3 e at most, in perchlorates, where our DFT code's match a calculation with all the electrons."}, "notes": ["Sites are numbered by element in the order of the structure's list, and are given only where an element's atoms differ by 0.05 e or more.", "A Bader charge is not an oxidation state: in a salt it's usually smaller, and in an alloy it also counts how the atoms share the space.", "Our own script averages the atoms' charges, and gives any maximum of the density on a bond between two like atoms of a non-metal or metalloid to those atoms.", "Electrons between the atoms, as in an electride, count as an atom's unless the density has a maximum there.", "The values leave out spin–orbit coupling.", "The remaining notes are on the crystal's structure and ground state.", "Nearly all the compounds of Ra from which the hull is built are copies of like elements' compounds, so a missing competing phase is likelier than usual."], "values": {"mean_charges_e": {"Ra": 1.44, "Ni": 0.17, "H": -0.4}, "charges_of_unlike_sites_e": {"H1": -0.27, "H2": -0.54}, "mean_basin_volumes_Å3": {"Ra": 30.3, "Ni": 12.9, "H": 7.7}}, "structure": {"cell": {"a": 5.44, "b": 11.084, "c": 4.9}, "sites": [["Ra", "4c", 0, 0.1403, 0.25], ["Ni", "4c", 0, 0.4487, 0.25], ["H", "8f", 0, 0.4241, 0.5711], ["H", "8g", 0.25, 0.871, 0.25]], "relaxed_in": "r²SCAN", "starting_structure": "a guess, made by putting other elements into another crystal's structure, with its cell estimated from like compounds, by learned potentials and a fit to DFT's volumes"}, "ground_state": {"method": "r²SCAN", "program": "our DFT code", "energy_above_hull_meV_per_atom": 26, "magnetic_order": "none"}, "run_times": {"this_property": ["Our DFT code, r²SCAN single point with Bader charges (12 atoms, 600 k-points): 44 s on 4 vCPUs (Intel Xeon)."]}}